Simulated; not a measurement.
{"material": "Fm-3m LiI(100) on P6₃/mmc Al₅C₃N(0001)", "family": "junctions of semiconductors and insulators", "design": {"substrate": "Al5C3N", "film": "LiI", "fit": 1}, "method": "One abrupt interface between two stoichiometric slabs in vacuum, at 0 K, with the film strained to the substrate. Indices are on the axes of each space group's standard setting. Each crystal was relaxed beforehand in r²SCAN+rVV10 in VASP. The learned potential PET-MAD ranked its faces and endings, and with D3 chose the arrangement, and but for magnetic metals and some other magnets set the film's thinning and inner displacements and each slab's far face, which DFT holds as they are. r²SCAN+rVV10 in our DFT code (PAW, 480 eV, dipole correction) relaxed up to 6 Å on each side of the interface, and the same atoms of each slab alone, for up to three pairs of endings. The values are those of the pair with the highest work of separation less the cost of its two cuts, which is the potential's less what the bare slabs gain in DFT. Band edges are those of the unstrained bulk crystals in HSE06, plus any spin–orbit shift from r²SCAN in VASP, lined up by the atoms' potentials in each slab's middle, and followed to the interface along any field there.", "check_against_measurements": {"summary": "The valence offsets were compared with published measurements on 103 pairs, whatever face was measured, and the conduction offsets on 40, many of them derived from measured gaps. They were 0.91 and 0.93 eV off (root mean square). Half of the valence offsets were within 0.38 eV, but 19 missed by over 1 eV, and the worst by 3.9 eV. Sorted afterwards, those with a face that is said to be made neutral by a partly filled plane, or with a warning of a field, did no better than predicting no change, and those with a gap of over 6 eV were about 1.2 eV off. The work and the dipole are unchecked. About a fifth of the library was added after this comparison: most of its magnets, ordered alloys and semimetals, every crystal of over 24 atoms, and those with Pr, Nd or a noble gas.", "properties": {"valence offset": {"bar": "missed, with a mean error in a change of 0.92 eV, against a bar of 0.35 and 1.76 for predicting no change", "least_change_taken_as_resolved": "0.95 eV"}, "conduction offset": {"bar": "missed, with a mean error in a change of 0.70 eV, against a bar of 0.35 and 1.42 for predicting no change", "least_change_taken_as_resolved": "0.95 eV"}}}, "known_limit": "Our DFT code often warns that a k-mesh, which is shifted off Γ, lacks the crystal's symmetry. For 107 bulk crystals with that warning, the HSE06 gaps were within 0.1 eV of VASP's. Its effect on the slabs is untested.", "warnings": ["Nothing tests how far the two crystals would react in time, or whether this interface could be grown. Other faces, endings or oxygen contents can give very different values."], "caution": "Some of these results are doubtful; see the notes after them.", "substrate": {"formula": "Al5C3N", "space_group": "P6_3/mmc", "lattice_lengths_A": [3.322, 3.322, 20.757], "face": "(0001)", "cells_in_the_ending": 1, "outer_planes_before_relaxing": "AlC, Al at 2.2 Å", "on_the_relaxed_bare_face": "each element's outermost atom lies at a depth of 0.0 Å for Al, 0.2 Å for C and 8.4 Å for N", "hse06_gap_eV": 2.3, "r2scan_rvv10_gap_without_spin_orbit_coupling_eV": 1.8, "spin_orbit_coupling_included": false, "bare_ionisation_energy_eV": 4.83, "bare_electron_affinity_eV": 2.53}, "film": {"formula": "LiI", "space_group": "Fm-3m", "lattice_lengths_A": [5.97, 5.97, 5.97], "face": "(100)", "cells_in_the_ending": 1, "outer_planes_before_relaxing": "LiI, LiI at 3.0 Å", "on_the_relaxed_bare_face": "each element's outermost atom lies at a depth of 0.0 Å for I and 0.3 Å for Li", "note": "The lattice lengths are the unstrained crystal's, and the bare levels the strained film's.", "hse06_gap_eV": 4.96, "r2scan_rvv10_gap_without_spin_orbit_coupling_eV": 4.96, "spin_orbit_coupling_included": true, "bare_ionisation_energy_eV": 6.13, "bare_electron_affinity_eV": 1.17}, "fit": "5 cells of LiI(100) on 9 of Al₅C₃N(0001), with [001] along [1-100], in 86.0 Å² and 232 atoms; the film is strained by +0.2% and −3.6% in the plane and +1.5% along its normal", "values": {"valence_offset_eV": -1.0, "conduction_offset_eV": 1.66, "work_of_separation_J_per_m2": 0.3, "shortest_distance_across_A": 2.31, "interface_dipole_eV": 0.31, "alignment": "straddling (type I), with the lower conduction edge in Al₅C₃N and the higher valence edge in Al₅C₃N"}, "standard_errors": {}, "definitions": {"valence_offset_eV": "The film's valence edge less the substrate's.", "conduction_offset_eV": "The film's conduction edge less the substrate's.", "work_of_separation_J_per_m2": "The energy to part the interface into two relaxed slabs, with the film still strained.", "shortest_distance_across_A": "The shortest distance between an atom of the substrate and one of the film.", "interface_dipole_eV": "How far joining raises the film's levels against the substrate's, from where a common vacuum level puts them."}, "search": ["the learned potential PET-MAD, with D3's dispersion, relaxed 32 placings of 2 pairs of endings, and has a work of separation of 0.30 J/m² for this one", "Al₅C₃N ends, before relaxing and in one cell of its face, in AlC, Al at 2.2 Å", "LiI ends, before relaxing and in one cell of its face, in LiI, LiI at 3.0 Å"], "other_endings": ["in the same DFT with Al₅C₃N ending in AlN, AlC at 2.1 Å, which ranks 0.04 J/m² behind: valence offset −1.20 eV, conduction offset +1.46 eV, dipole −0.34 eV and work of separation 0.26 J/m², with a bare ionisation energy of 5.27 eV for Al₅C₃N and I–Al nearest across (its joined cell's furthest atom, of Li, moved 0.23 Å)"], "bonding": "shortest distance across 2.31 Å (Li–C, the film's atom first); contacts within 1.17 times their covalent radii and 0.7 Å of both atoms' shortest: Li–C 1.2 per nm² at 2.31 Å, Li–Al 1.2 per nm² at 2.91 Å", "structure": {"cell_A": [[0.0, 5.754, 0.0], [-14.95, -2.877, 0.0], [0.0, 0.0, 53.76]], "symbols": "Al N Al C Al C Al C Al Al N Al C Al C Al C Al Al N Al C Al C Al C Al Al N Al C Al C Al C Al Al N Al C Al C Al C Al Al N Al C Al C Al C Al Al N Al C Al C Al C Al Al N Al C Al C Al C Al Al N Al C Al C Al C Al Al N Al C Al C Al C Al Al N Al C Al C Al C Al Al N Al C Al C Al C Al Al N Al C Al C Al C Al Al N Al C Al C Al C Al Al N Al C Al C Al C Al Al N Al C Al C Al C Al Al N Al C Al C Al C Al Al N Al C Al C Al C Al Li I Li I Li I Li I Li I Li I Li I Li I Li I Li I Li I Li I Li I Li I Li I Li I Li I Li I Li I Li I Li I Li I Li I Li I Li I Li I Li I Li I Li I Li I Li I Li I Li I Li I Li I", "substrate_atoms": 162, "positions_from_the_learned_potential_A": [[-11.63, 0.96, 6.92], [-13.29, -0.0, 6.78], [-13.29, -0.0, 8.81], [-11.63, 0.96, 9.13], [-11.63, 0.96, 11.04], [-13.29, -0.0, 12.03], [-13.29, 1.92, 13.02], [-13.29, 1.92, 14.94], [-13.29, -0.0, 15.23], [-13.29, 1.92, 17.22], [-13.29, -0.0, 17.22], [-13.29, -0.0, 19.21], [-13.29, 1.92, 19.5], [-13.29, 1.9, 21.41], [-13.29, 0.0, 22.38], [-11.62, 0.95, 23.39], [-11.63, 0.95, 25.33], [-13.3, 0.0, 25.51], [-8.3, 0.96, 6.92], [-9.96, -0.0, 6.78], [-9.97, -0.0, 8.81], [-8.3, 0.96, 9.13], [-8.31, 0.96, 11.04], [-9.97, -0.0, 12.03], [-9.97, 1.92, 13.02], [-9.97, 1.92, 14.94], [-9.97, -0.0, 15.23], [-9.97, 1.92, 17.22], [-9.97, -0.0, 17.22], [-9.97, -0.0, 19.21], [-9.97, 1.92, 19.5], [-9.97, 1.94, 21.42], [-9.97, -0.02, 22.42], [-8.32, 0.95, 23.4], [-8.31, 0.95, 25.34], [-9.97, 0.03, 25.72], [-9.97, 3.83, 6.92], [-11.63, 2.87, 6.78], [-11.63, 2.87, 8.81], [-9.96, 3.83, 9.13], [-9.97, -1.92, 11.04], [-11.63, 2.88, 12.03], [-11.63, -0.96, 13.02], [-11.63, -0.96, 14.94], [-11.63, 2.88, 15.23], [-11.63, -0.96, 17.22], [-11.63, 2.88, 17.22], [-11.63, 2.88, 19.21], [-11.63, -0.96, 19.5], [-11.61, -0.97, 21.41], [-11.61, 2.88, 22.42], [-9.96, -1.91, 23.48], [-9.97, 3.81, 25.5], [-11.69, 2.86, 25.56], [-4.98, 0.96, 6.92], [-6.64, -0.0, 6.78], [-6.64, -0.0, 8.81], [-4.98, 0.96, 9.13], [-4.98, 0.96, 11.04], [-6.64, -0.0, 12.03], [-6.64, 1.92, 13.02], [-6.64, 1.92, 14.94], [-6.64, -0.0, 15.23], [-6.64, 1.92, 17.22], [-6.64, -0.0, 17.22], [-6.64, -0.0, 19.21], [-6.64, 1.92, 19.5], [-6.64, 1.9, 21.41], [-6.65, 0.0, 22.38], [-4.97, 0.96, 23.38], [-4.98, 0.97, 25.3], [-6.63, 0.0, 25.51], [-6.64, 3.83, 6.92], [-8.3, 2.87, 6.78], [-8.3, 2.87, 8.81], [-6.64, 3.83, 9.13], [-6.64, 3.84, 11.04], [-8.31, 2.88, 12.03], [-8.31, -0.96, 13.02], [-8.31, -0.96, 14.94], [-8.31, 2.88, 15.23], [-8.31, -0.96, 17.22], [-8.31, 2.88, 17.22], [-8.31, 2.88, 19.21], [-8.31, -0.96, 19.5], [-8.32, -0.96, 21.42], [-8.32, 2.88, 22.42], [-6.64, 3.84, 23.35], [-6.63, 3.85, 25.27], [-8.25, 2.86, 25.59], [-1.66, 0.96, 6.92], [-3.32, -0.0, 6.78], [-3.32, -0.0, 8.81], [-1.66, 0.96, 9.13], [-1.66, 0.96, 11.04], [-3.32, -0.0, 12.03], [-3.32, 1.92, 13.02], [-3.32, 1.92, 14.94], [-3.32, -0.0, 15.23], [-3.32, 1.92, 17.22], [-3.32, -0.0, 17.22], [-3.32, -0.0, 19.21], [-3.32, 1.92, 19.5], [-3.31, 1.93, 21.41], [-3.32, 0.0, 22.4], [-1.68, 0.98, 23.43], [-1.67, 0.97, 25.39], [-3.34, 0.01, 25.66], [-3.32, 3.83, 6.92], [-4.98, 2.87, 6.78], [-4.98, 2.87, 8.81], [-3.32, 3.83, 9.13], [-3.32, 3.84, 11.04], [-4.98, 2.88, 12.03], [-4.98, 4.8, 13.02], [-4.98, 4.8, 14.94], [-4.98, 2.88, 15.23], [-4.98, 4.8, 17.22], [-4.98, 2.88, 17.22], [-4.98, 2.88, 19.21], [-4.98, 4.8, 19.5], [-4.97, 4.79, 21.41], [-4.98, 2.88, 22.39], [-3.3, 3.85, 23.43], [-3.31, 3.85, 25.38], [-4.98, 2.88, 25.52], [-13.29, -1.92, 6.92], [-14.95, 2.87, 6.78], [-14.95, 2.87, 8.81], [-13.29, -1.92, 9.13], [-13.29, -1.92, 11.04], [0.0, 0.0, 12.03], [-0.0, 1.92, 13.02], [-0.0, 1.92, 14.94], [0.0, 0.0, 15.23], [-0.0, 1.92, 17.22], [0.0, 0.0, 17.22], [0.0, 0.0, 19.21], [-0.0, 1.92, 19.5], [-0.01, 1.92, 21.41], [-0.01, 0.0, 22.39], [-13.3, -1.92, 23.35], [-13.31, -1.91, 25.27], [-0.0, 0.01, 25.54], [-14.95, 0.96, 6.92], [-1.66, 2.87, 6.78], [-1.66, 2.87, 8.81], [-14.95, 0.96, 9.13], [-14.95, 0.96, 11.04], [-1.66, 2.88, 12.03], [-1.66, 4.8, 13.02], [-1.66, 4.8, 14.94], [-1.66, 2.88, 15.23], [-1.66, 4.8, 17.22], [-1.66, 2.88, 17.22], [-1.66, 2.88, 19.21], [-1.66, 4.8, 19.5], [-1.67, 4.81, 21.41], [-1.67, 2.88, 22.4], [-0.02, 3.84, 23.39], [-0.01, 3.85, 25.31], [-1.65, 2.89, 25.68], [-4.12, 3.13, 46.69], [-4.12, 0.25, 46.98], [-4.1, 0.25, 44.03], [-4.12, 3.13, 43.88], [-4.12, 3.12, 40.94], [-4.12, 0.25, 40.94], [-4.12, 0.25, 37.91], [-4.12, 3.12, 37.91], [-4.12, 3.12, 34.88], [-4.12, 0.25, 34.88], [-4.09, 0.24, 31.98], [-4.13, 3.11, 31.88], [-4.08, 3.13, 29.09], [-4.09, 0.24, 28.82], [-10.1, 3.13, 46.69], [-10.1, 0.25, 46.98], [-10.08, 0.25, 44.03], [-10.1, 3.13, 43.88], [-10.1, 3.12, 40.94], [-10.1, 0.25, 40.94], [-10.1, 0.25, 37.91], [-10.1, 3.12, 37.91], [-10.1, 3.12, 34.88], [-10.1, 0.25, 34.88], [-10.1, 0.26, 32.01], [-10.1, 3.14, 31.86], [-10.0, 3.46, 27.88], [-10.09, 0.35, 28.75], [-7.11, 0.25, 46.69], [-7.11, 3.12, 46.98], [-7.09, 3.13, 44.03], [-7.1, 0.25, 43.88], [-7.11, 0.25, 40.94], [-7.11, 3.12, 40.94], [-7.11, 3.12, 37.91], [-7.11, 0.25, 37.91], [-7.11, 0.25, 34.88], [-7.11, 3.12, 34.88], [-7.25, 3.12, 31.93], [-7.09, 0.24, 31.9], [-7.19, 0.28, 29.15], [-7.14, 3.13, 28.85], [-1.13, 0.25, 46.69], [-1.13, 3.12, 46.98], [-1.11, 3.13, 44.03], [-1.12, 0.25, 43.88], [-1.13, 0.25, 40.94], [-1.13, 3.12, 40.94], [-1.13, 3.12, 37.91], [-1.13, 0.25, 37.91], [-1.13, 0.25, 34.88], [-1.13, 3.12, 34.88], [-1.16, 3.12, 31.99], [-1.12, 0.24, 31.87], [-1.13, 0.26, 29.06], [-1.15, 3.12, 28.79], [-13.09, 0.25, 46.69], [-13.09, 3.12, 46.98], [-13.07, 3.13, 44.03], [-13.09, 0.25, 43.88], [-13.09, 0.25, 40.94], [-13.09, 3.12, 40.94], [-13.09, 3.12, 37.91], [-13.09, 0.25, 37.91], [-13.09, 0.25, 34.88], [-13.09, 3.12, 34.88], [-12.97, 3.12, 31.91], [-13.11, 0.24, 31.9], [-13.03, 0.26, 29.16], [-13.06, 3.11, 28.85]], "relaxed_positions_A": [[-11.63, 0.96, 6.92], [-13.29, -0.0, 6.78], [-13.29, -0.0, 8.81], [-11.63, 0.96, 9.13], [-11.63, 0.96, 11.04], [-13.29, 0.0, 12.03], [-13.29, 1.92, 13.02], [-13.29, 1.92, 14.94], [-13.29, 0.0, 15.23], [-13.29, 1.92, 17.22], [-13.29, 0.0, 17.22], [-13.29, 0.0, 19.21], [-13.29, 1.92, 19.5], [-13.3, 1.9, 21.41], [-13.29, -0.0, 22.39], [-11.62, 0.94, 23.4], [-11.63, 0.94, 25.33], [-13.3, -0.01, 25.52], [-8.3, 0.96, 6.92], [-9.96, -0.0, 6.78], [-9.97, -0.0, 8.81], [-8.3, 0.96, 9.13], [-8.31, 0.96, 11.04], [-9.97, 0.0, 12.03], [-9.97, 1.92, 13.02], [-9.97, 1.92, 14.94], [-9.97, 0.0, 15.23], [-9.97, 1.92, 17.22], [-9.97, 0.0, 17.22], [-9.97, 0.0, 19.21], [-9.97, 1.92, 19.5], [-9.97, 1.94, 21.42], [-9.97, -0.02, 22.43], [-8.31, 0.94, 23.41], [-8.3, 0.94, 25.34], [-9.97, 0.02, 25.68], [-9.97, 3.83, 6.92], [-11.63, 2.87, 6.78], [-11.63, 2.87, 8.81], [-9.96, 3.83, 9.13], [-9.97, -1.92, 11.04], [-11.63, 2.88, 12.03], [-11.63, -0.96, 13.02], [-11.63, -0.96, 14.94], [-11.63, 2.88, 15.23], [-11.63, -0.96, 17.22], [-11.63, 2.88, 17.22], [-11.63, 2.88, 19.21], [-11.63, -0.96, 19.5], [-11.61, -0.97, 21.42], [-11.61, 2.88, 22.43], [-9.96, -1.92, 23.49], [-9.97, 3.81, 25.51], [-11.69, 2.85, 25.56], [-4.98, 0.96, 6.92], [-6.64, -0.0, 6.78], [-6.64, -0.0, 8.81], [-4.98, 0.96, 9.13], [-4.98, 0.96, 11.04], [-6.64, 0.0, 12.03], [-6.64, 1.92, 13.02], [-6.64, 1.92, 14.94], [-6.64, 0.0, 15.23], [-6.64, 1.92, 17.22], [-6.64, 0.0, 17.22], [-6.64, 0.0, 19.21], [-6.64, 1.92, 19.5], [-6.64, 1.9, 21.41], [-6.65, -0.0, 22.39], [-4.97, 0.95, 23.39], [-4.98, 0.96, 25.31], [-6.63, -0.01, 25.52], [-6.64, 3.83, 6.92], [-8.3, 2.87, 6.78], [-8.3, 2.87, 8.81], [-6.64, 3.83, 9.13], [-6.64, 3.84, 11.04], [-8.31, 2.88, 12.03], [-8.31, -0.96, 13.02], [-8.31, -0.96, 14.94], [-8.31, 2.88, 15.23], [-8.31, -0.96, 17.22], [-8.31, 2.88, 17.22], [-8.31, 2.88, 19.21], [-8.31, -0.96, 19.5], [-8.32, -0.97, 21.42], [-8.32, 2.88, 22.43], [-6.63, 3.83, 23.37], [-6.63, 3.84, 25.28], [-8.25, 2.85, 25.57], [-1.66, 0.96, 6.92], [-3.32, -0.0, 6.78], [-3.32, -0.0, 8.81], [-1.66, 0.96, 9.13], [-1.66, 0.96, 11.04], [-3.32, 0.0, 12.03], [-3.32, 1.92, 13.02], [-3.32, 1.92, 14.94], [-3.32, 0.0, 15.23], [-3.32, 1.92, 17.22], [-3.32, 0.0, 17.22], [-3.32, 0.0, 19.21], [-3.32, 1.92, 19.5], [-3.31, 1.93, 21.42], [-3.32, -0.0, 22.41], [-1.67, 0.96, 23.44], [-1.66, 0.96, 25.39], [-3.33, 0.0, 25.64], [-3.32, 3.83, 6.92], [-4.98, 2.87, 6.78], [-4.98, 2.87, 8.81], [-3.32, 3.83, 9.13], [-3.32, 3.84, 11.04], [-4.98, 2.88, 12.03], [-4.98, 4.8, 13.02], [-4.98, 4.8, 14.94], [-4.98, 2.88, 15.23], [-4.98, 4.8, 17.22], [-4.98, 2.88, 17.22], [-4.98, 2.88, 19.21], [-4.98, 4.8, 19.5], [-4.97, 4.79, 21.41], [-4.97, 2.88, 22.4], [-3.31, 3.84, 23.43], [-3.32, 3.83, 25.38], [-4.99, 2.87, 25.54], [-13.29, -1.92, 6.92], [-14.95, 2.87, 6.78], [-14.95, 2.87, 8.81], [-13.29, -1.92, 9.13], [-13.29, -1.92, 11.04], [0.0, 0.0, 12.03], [0.0, 1.92, 13.02], [0.0, 1.92, 14.94], [0.0, 0.0, 15.23], [0.0, 1.92, 17.22], [0.0, 0.0, 17.22], [0.0, 0.0, 19.21], [0.0, 1.92, 19.5], [-0.01, 1.91, 21.41], [-0.01, -0.0, 22.4], [-13.3, -1.92, 23.37], [-13.3, -1.92, 25.28], [0.01, -0.01, 25.56], [-14.95, 0.96, 6.92], [-1.66, 2.87, 6.78], [-1.66, 2.87, 8.81], [-14.95, 0.96, 9.13], [-14.95, 0.96, 11.04], [-1.66, 2.88, 12.03], [-1.66, 4.8, 13.02], [-1.66, 4.8, 14.94], [-1.66, 2.88, 15.23], [-1.66, 4.8, 17.22], [-1.66, 2.88, 17.22], [-1.66, 2.88, 19.21], [-1.66, 4.8, 19.5], [-1.67, 4.81, 21.42], [-1.67, 2.87, 22.41], [-0.02, 3.83, 23.4], [-0.0, 3.84, 25.32], [-1.65, 2.88, 25.65], [-4.12, 3.15, 46.85], [-4.12, 0.27, 47.14], [-4.11, 0.28, 44.19], [-4.12, 3.15, 44.04], [-4.13, 3.15, 41.09], [-4.13, 0.27, 41.09], [-4.13, 0.27, 38.06], [-4.13, 3.15, 38.06], [-4.13, 3.15, 35.04], [-4.13, 0.27, 35.04], [-4.09, 0.27, 31.94], [-4.14, 3.15, 32.02], [-4.07, 3.19, 29.16], [-4.11, 0.29, 28.94], [-10.1, 3.15, 46.85], [-10.1, 0.27, 47.14], [-10.09, 0.28, 44.19], [-10.1, 3.15, 44.04], [-10.11, 3.15, 41.09], [-10.11, 0.27, 41.09], [-10.11, 0.27, 38.06], [-10.11, 3.15, 38.06], [-10.11, 3.15, 35.04], [-10.11, 0.27, 35.04], [-10.1, 0.27, 31.99], [-10.11, 3.15, 32.03], [-9.96, 3.57, 27.81], [-10.1, 0.39, 28.86], [-7.11, 0.27, 46.85], [-7.11, 3.15, 47.14], [-7.1, 3.16, 44.19], [-7.11, 0.27, 44.04], [-7.12, 0.27, 41.09], [-7.12, 3.15, 41.09], [-7.12, 3.15, 38.06], [-7.12, 0.27, 38.06], [-7.12, 0.27, 35.04], [-7.12, 3.15, 35.04], [-7.24, 3.14, 31.88], [-7.1, 0.27, 32.03], [-7.2, 0.31, 29.23], [-7.12, 3.17, 28.91], [-1.13, 0.27, 46.85], [-1.13, 3.15, 47.14], [-1.12, 3.16, 44.19], [-1.13, 0.27, 44.04], [-1.14, 0.27, 41.09], [-1.14, 3.15, 41.09], [-1.14, 3.15, 38.06], [-1.14, 0.27, 38.06], [-1.14, 0.27, 35.04], [-1.14, 3.15, 35.04], [-1.16, 3.14, 31.97], [-1.12, 0.27, 32.01], [-1.14, 0.31, 29.12], [-1.15, 3.17, 28.93], [-13.09, 0.27, 46.85], [-13.09, 3.15, 47.14], [-13.08, 3.16, 44.19], [-13.09, 0.27, 44.04], [-13.1, 0.27, 41.09], [-13.1, 3.15, 41.09], [-13.1, 3.15, 38.06], [-13.1, 0.27, 38.06], [-13.1, 0.27, 35.04], [-13.1, 3.15, 35.04], [-12.99, 3.14, 31.85], [-13.11, 0.27, 32.03], [-13.02, 0.3, 29.24], [-13.1, 3.17, 28.92]], "largest_force_eV_per_A": 0.054}, "notes_on_the_results": {"warnings": ["The joined cell has rearranged, moving an atom of Li in LiI by 1.3 Å, and another search could end elsewhere."]}, "run_times": ["structure search with the learned potential PET-MAD and D3 (232 atoms): 572 s on 16 vCPUs (AMD EPYC).", "r²SCAN+rVV10 potentials and edges of a bulk crystal in our DFT code, 2 runs (2 to 18 atoms): 4 to 10 s each on 16 vCPUs (AMD EPYC).", "HSE06 band edges of a bulk crystal in our DFT code, 2 runs (2 to 18 atoms): 6 to 8 s each on 16 vCPUs (AMD EPYC).", "r²SCAN+rVV10 relaxation of a slab in our DFT code, 5 runs (70 to 232 atoms): 64 to 2,401 s each on 16 vCPUs (Intel Xeon).", "r²SCAN+rVV10 single point of a slab in our DFT code, 5 runs (70 to 232 atoms): 53 to 395 s each on 16 vCPUs (Intel Xeon)."]}